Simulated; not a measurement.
{"series": "Adsorption of compounds of Mo on amorphous HfO₂ with 6.7 F per nm², beyond DFT", "what_changes": "the ligands", "about": "These values are gathered from the members' own records, and the series may have further members that aren't given here. A pair of members is compared in the methods that have both. The methods disagree on it if two put it in opposite orders, each by more than any stated margin, and it's otherwise too close to tell if one is within that margin. Signs are counted likewise. A percentage is null where the mean size is within the margin. Agreement between methods doesn't show that they're right.", "quantities": [{"quantity": "adsorption energy, in eV", "methods_and_checks": ["Plane-wave PAW DFT, with one adsorbate in a periodic slab's cell. A learned potential proposed the poses, r²SCAN+rVV10 relaxed the best, and the other functionals took its lowest structure, which they relaxed again on metals and left as it was elsewhere, so another form may be lower in them. Each value is for the lowest structure found in which the adsorbate stays whole, counted from the clean slab and the free adsorbate, and is negative for binding. A member that reacted in every start, or in effect in its lowest structure, is missing. Reactions weren't searched for and no barrier was calculated, so a member with no remark on a lower product may be only metastable too. Members can also differ in their cell, as each one's coverage shows, and unlike surfaces in their slab's thickness and in how fully they're ended. The methods beyond DFT are single points on r²SCAN+rVV10's structures. The RPA takes the whole slab and PBEsol's orbitals, and rSE adds renormalised single excitations. A CCSD(T)-corrected value is RPA+rSE's on the slab, or failing that r²SCAN+rVV10's, plus CCSD(T)'s difference from it on a capped cluster."], "members": [{"member": "MoO2Cl2", "note": "0.8 per nm²; O bonded to the surface's Hf at 2.28 Å, reaching below the outermost atoms; counted from a metastable form of the clean slab; the search also met a lower product of a reaction, at -1.67 eV in r²SCAN+rVV10; in r²SCAN+rVV10 its class is unchecked against measurements; in RPA+rSE its class is unchecked against measurements", "RPA+rSE": -1.59, "RPA": -1.15, "r²SCAN+rVV10": -1.47, "rev-vdW-DF2": -1.12, "RPBE-D3": -0.9, "HSE06-D3": -1.45, "ωB97M-V": -1.29}, {"member": "MoF6", "note": "0.8 per nm²; Mo bonded to the surface's O at 1.77 Å, with 3 Hf–O bonds of the slab opened, reaching below the outermost atoms; counted from a metastable form of the clean slab; in r²SCAN+rVV10 its class is unchecked against measurements; in RPA+rSE its class is unchecked against measurements", "RPA+rSE": -1.35, "RPA": -1.53, "r²SCAN+rVV10": -1.72, "rev-vdW-DF2": -1.06, "RPBE-D3": -0.69, "HSE06-D3": -1.49, "ωB97M-V": -1.72}, {"member": "Mo(CO)6", "note": "0.8 per nm²; O bonded to the surface's Hf at 2.38 Å; counted from a metastable form of the clean slab; in r²SCAN+rVV10 its class is unchecked against measurements; in RPA+rSE its class is unchecked against measurements", "RPA+rSE": -0.93, "RPA": -0.83, "r²SCAN+rVV10": -0.98, "rev-vdW-DF2": -0.7, "RPBE-D3": -0.64, "HSE06-D3": -1.0, "ωB97M-V": -0.96}], "agreement": {"margin": 0.05, "all methods": {"on_each_member's_sign": {"agree": 3, "disagree": 0}, "on_each_pair's_order": {"agree": 1, "disagree": 1, "too_close_to_tell": 1}}, "RPA against RPA+rSE": {"on_each_member's_sign": {"agree": 3, "disagree": 0}, "on_each_pair's_order": {"agree": 2, "disagree": 1}, "mean_difference": 0.12, "mean_absolute_difference_as_percent_of_the_mean_size": 18.6, "mean_absolute_difference_in_changes_between_members_as_percent_of_their_mean_size": 93.9}, "r²SCAN+rVV10 against RPA+rSE": {"on_each_member's_sign": {"agree": 3, "disagree": 0}, "on_each_pair's_order": {"agree": 2, "disagree": 1}, "mean_difference": -0.1, "mean_absolute_difference_as_percent_of_the_mean_size": 14.0, "mean_absolute_difference_in_changes_between_members_as_percent_of_their_mean_size": 74.2}, "rev-vdW-DF2 against RPA+rSE": {"on_each_member's_sign": {"agree": 3, "disagree": 0}, "on_each_pair's_order": {"agree": 3, "disagree": 0}, "mean_difference": 0.33, "mean_absolute_difference_as_percent_of_the_mean_size": 25.6, "mean_absolute_difference_in_changes_between_members_as_percent_of_their_mean_size": 36.4}, "RPBE-D3 against RPA+rSE": {"on_each_member's_sign": {"agree": 3, "disagree": 0}, "on_each_pair's_order": {"agree": 2, "disagree": 0, "too_close_to_tell": 1}, "mean_difference": 0.547, "mean_absolute_difference_as_percent_of_the_mean_size": 42.4, "mean_absolute_difference_in_changes_between_members_as_percent_of_their_mean_size": 60.6}, "HSE06-D3 against RPA+rSE": {"on_each_member's_sign": {"agree": 3, "disagree": 0}, "on_each_pair's_order": {"agree": 2, "disagree": 0, "too_close_to_tell": 1}, "mean_difference": -0.0233, "mean_absolute_difference_as_percent_of_the_mean_size": 9.0, "mean_absolute_difference_in_changes_between_members_as_percent_of_their_mean_size": 42.4}, "ωB97M-V against RPA+rSE": {"on_each_member's_sign": {"agree": 3, "disagree": 0}, "on_each_pair's_order": {"agree": 2, "disagree": 1}, "mean_difference": -0.0333, "mean_absolute_difference_as_percent_of_the_mean_size": 18.1, "mean_absolute_difference_in_changes_between_members_as_percent_of_their_mean_size": 101.5}}}]}